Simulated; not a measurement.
{"formula": "Al2GeS4", "space_group": "Cccm", "property": "phonon spectrum", "method": {"name": "harmonic phonons by finite displacements in r²SCAN", "program": "Our DFT code for the forces and phonopy 4.13 for the interpolation, with our own scripts for the force constants and sums", "known_error": "In our tests of r²SCAN, 11 of 136 crystals with a measured structure had an imaginary mode, and in 7 crystals whose lowest mode was at 20i to 73i cm⁻¹, VASP's lay within 9 cm⁻¹ of it."}, "notes": ["The force constants are from frozen waves at 6 distinct wavevectors, on a superlattice that is at least 11 Å across.", "The LO–TO splitting is from Born charges and ε∞ found by perturbation theory in our DFT code with r²SCAN.", "The optical frequencies at Γ are without the shift of the longitudinal modes.", "The zone's boundary is listed only where a wave doubles the cell.", "The dispersion's lines are in the reciprocal axes of the conventional cell, and run from Γ up to the wave that doubles the primitive cell. A point with * is interpolated, which is least sure for the lowest branches, and can make a real mode imaginary. At ζ = 0 the longitudinal modes have their shift for that direction.", "A negative frequency is an imaginary one.", "Wavevectors q are in the reciprocal axes of the conventional cell. After ≡ comes the shortest equivalent one.", "The remaining notes are on the crystal's structure and ground state.", "The gap in r²SCAN is typically 20 to 30% too narrow, by our tests."], "caution": "Some of these results are doubtful; see the notes after them.", "structure": {"cell": {"a": 5.944, "b": 9.948, "c": 9.92}, "sites": [["Al", "8l", 0.0016, 0.265, 0], ["Ge", "4a", 0, 0, 0.25], ["S", "8k", 0.25, 0.25, 0.1719], ["S", "8l", 0.2266, 0.9201, 0]], "relaxed_in": "r²SCAN", "starting_structure": "a guess, made by putting other elements into another crystal's structure, and relaxing or resizing it with learned potentials"}, "values": {"has_imaginary_modes": true, "most_imaginary_frequency_cm-1": -136, "most_imaginary_at": "q = (0, 0, 1/2)", "highest_frequency_cm-1": 520, "optical_frequencies_at_gamma_cm-1": [-136, -131, -109, -109, -91, 87, 101, 111, 113, 114, 130, 132, 145, 156, 176, 176, 181, 195, 196, 198, 200, 288, 288, 302, 314, 363, 364, 369, 382, 385, 385, 389, 392, 441, 444, 453, 484, 512, 513], "highest_longitudinal_frequency_at_gamma_cm-1": 514, "frequencies_at_zone_boundary_cm-1": {"q = (0, 0, 1/2)": [-136, -136, -91, -91, 37, 37, 62, 62, 79, 79, 117, 117, 122, 122, 152, 152, 160, 160, 179, 179, 197, 197, 209, 209, 289, 289, 308, 308, 364, 364, 375, 375, 385, 385, 391, 391, 448, 448, 483, 483, 511, 511], "q = (1, 0, 0) ≡ (0, 1, 0)": [-133, -78, -64, -49, 56, 69, 76, 87, 93, 108, 112, 134, 136, 139, 143, 144, 150, 153, 178, 190, 191, 193, 199, 204, 286, 286, 316, 338, 365, 367, 371, 372, 374, 385, 410, 414, 438, 473, 478, 486, 507, 514], "q = (1/2, 1/2, 0)": [-123, -121, -105, -48, -40, 65, 76, 89, 92, 117, 123, 130, 135, 136, 141, 141, 153, 164, 184, 189, 194, 206, 208, 211, 214, 222, 348, 350, 355, 359, 368, 378, 380, 386, 423, 436, 455, 459, 471, 477, 488, 520], "q = (1/2, 1/2, 1/2)": [-122, -106, -92, -74, 7, 52, 76, 96, 102, 108, 120, 136, 140, 140, 146, 147, 151, 152, 190, 190, 191, 206, 207, 209, 217, 220, 349, 351, 352, 354, 367, 381, 382, 385, 422, 436, 455, 458, 472, 487, 491, 504], "q = (1, 0, 1/2) ≡ (0, 1, 1/2)": [-107, -107, -26, -26, 56, 56, 86, 86, 102, 102, 106, 106, 133, 133, 142, 142, 168, 168, 177, 177, 196, 196, 197, 197, 287, 287, 327, 327, 366, 366, 372, 372, 379, 379, 412, 412, 458, 458, 479, 479, 513, 513]}, "dispersion_cm-1": {"(ζ, 0, 0)": {"ζ = 0": [-136, -131, -109, -109, -32, 0, 0, 0, 93, 101, 111, 113, 114, 130, 132, 145, 156, 176, 176, 181, 196, 198, 198, 200, 288, 288, 302, 314, 363, 364, 369, 382, 385, 385, 392, 407, 441, 453, 484, 512, 513, 514], "ζ = 1/2*": [-119, -105, -82, -81, -37, 38, 86, 86, 89, 95, 115, 135, 136, 139, 140, 145, 149, 161, 180, 190, 195, 204, 205, 210, 218, 222, 347, 352, 356, 362, 376, 377, 379, 379, 426, 429, 456, 458, 474, 474, 495, 519], "ζ = 1": [-133, -78, -64, -49, 56, 69, 76, 87, 93, 108, 112, 134, 136, 139, 143, 144, 150, 153, 178, 190, 191, 193, 199, 204, 286, 286, 316, 338, 365, 367, 371, 372, 374, 385, 410, 414, 438, 473, 478, 486, 507, 514]}, "(0, ζ, 0)": {"ζ = 0": [-136, -109, -109, -91, 0, 0, 0, 81, 87, 111, 113, 114, 117, 130, 132, 145, 156, 176, 176, 181, 195, 196, 200, 215, 288, 288, 302, 315, 363, 364, 369, 382, 385, 385, 389, 409, 441, 444, 480, 484, 512, 513], "ζ = 1/2*": [-121, -99, -87, -43, 27, 35, 53, 75, 89, 105, 111, 116, 118, 132, 137, 149, 154, 167, 176, 178, 199, 200, 200, 202, 286, 288, 310, 327, 366, 367, 370, 377, 378, 384, 402, 412, 440, 460, 481, 483, 510, 513], "ζ = 1": [-133, -78, -64, -49, 56, 69, 76, 87, 93, 108, 112, 134, 136, 139, 143, 144, 150, 153, 178, 190, 191, 193, 199, 204, 286, 286, 316, 338, 365, 367, 371, 372, 374, 385, 410, 414, 438, 473, 478, 486, 507, 514]}, "(0, 0, ζ)": {"ζ = 0": [-136, -131, -109, -91, 0, 0, 0, 87, 101, 111, 113, 113, 114, 130, 132, 145, 156, 176, 176, 181, 195, 196, 198, 222, 288, 288, 302, 314, 363, 364, 369, 382, 385, 385, 389, 392, 444, 453, 481, 484, 512, 513], "ζ = 1/4*": [-137, -134, -102, -90, 13, 26, 43, 74, 85, 103, 115, 116, 116, 129, 142, 149, 155, 172, 177, 181, 195, 198, 200, 219, 289, 289, 304, 312, 363, 364, 371, 380, 385, 385, 390, 392, 445, 451, 482, 484, 511, 512], "ζ = 1/3*": [-137, -135, -98, -89, 20, 34, 56, 66, 77, 97, 116, 116, 118, 127, 146, 151, 154, 168, 177, 180, 196, 198, 203, 216, 289, 289, 305, 311, 363, 364, 372, 378, 385, 385, 391, 392, 446, 450, 482, 484, 511, 512], "ζ = 1/2": [-136, -136, -91, -91, 37, 37, 62, 62, 79, 79, 117, 117, 122, 122, 152, 152, 160, 160, 179, 179, 197, 197, 209, 209, 289, 289, 308, 308, 364, 364, 375, 375, 385, 385, 391, 391, 448, 448, 483, 483, 511, 511]}}, "density_of_states": {"bin_width_cm-1": 40, "percent_of_modes": [1, 5, 9, 15, 9, 8, 2, 2, 6, 13, 4, 8, 6], "percent_imaginary": 10.9}, "mean_frequency_cm-1": null, "zero_point_energy_meV_per_atom": null, "vibrational_entropy_J_per_K_mol_atoms": null, "isochoric_heat_capacity_J_per_K_mol_atoms": null}, "ground_state": {"method": "r²SCAN", "program": "our DFT code", "energy_above_hull_meV_per_atom": 128, "magnetic_order": "none"}, "notes_on_the_results": {"notes": ["There are imaginary modes at 6 of the 6 wavevectors that were calculated. The lowest calculated mode is 136i cm⁻¹ at q = (0, 0, 1/2). It has 73% of its kinetic energy on Ge and 24% on S, and moves the atoms mostly along b. Ge moves furthest. So the crystal would distort at 0 K, unless zero-point motion prevents it. Heat can make such a structure stable, which harmonic phonons can't show.", "The sums over the modes don't count as values, since they need every mode to be real. With every imaginary mode, which is 10.9% of all, taken as a real one of the same size, the sums over the zone give a mean frequency of 243 cm⁻¹, a zero-point energy of 45.1 meV per atom, and at 298 K an entropy of 28.4 and a heat capacity of 21.7 J/(K·mol of atoms). The lowest gap in the spectrum runs from 289 to 302 cm⁻¹."]}, "run_times": {"this_property": ["Our DFT code, r²SCAN single point (14 atoms, 128 k-points): 22 s on 4 vCPUs (AMD EPYC).", "Our DFT code, r²SCAN single point, 57 runs: from 11 s (14 atoms, 128 k-points) to 25 s (28 atoms, 64 k-points) on 16 vCPUs (AMD EPYC), summing to 17 min.", "Our DFT code, r²SCAN DFPT permittivity and Born charges with their ground state (14 atoms, 48 k-points, further k-points of its own for the field's response): 19 s on 16 vCPUs (AMD EPYC).", "phonopy, phonon spectrum and thermal properties from given force constants (14 atoms): 3 s on 4 vCPUs (AMD EPYC).", "phonopy, phonon density of states from given force constants (14 atoms): 3 s on 4 vCPUs (AMD EPYC).", "phonopy, phonon dispersion from given force constants (14 atoms): 3 s on 4 vCPUs (AMD EPYC).", "Together these used 4.7 vCPU-hours."]}}